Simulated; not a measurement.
{"material": "Pca2₁ HfO₂(110) on Pm-3m BaSnO₃(110)", "family": "junctions of semiconductors and insulators", "design": {"substrate": "BaSnO3", "film": "HfO2 Pca2_1", "fit": 1}, "method": "One abrupt interface between two stoichiometric slabs in vacuum, at 0 K, with the film strained to the substrate. Each crystal was relaxed beforehand in r²SCAN+rVV10 in VASP. The learned potential PET-MAD ranked its faces and endings, and with D3 chose the arrangement, and but for a ferromagnet set the film's thinning and inner displacements and each slab's far face, which DFT holds as they are. r²SCAN+rVV10 in our DFT code (PAW, 480 eV, dipole correction) relaxed up to 6 Å on each side of the interface, and the same atoms of each slab alone, for up to three pairs of endings. The values are those of the pair with the highest work of separation less what its two cuts cost in the potential. Band edges are those of the unstrained bulk crystals in HSE06, plus any spin–orbit shift from r²SCAN in VASP, lined up by the atoms' potentials in each slab's middle, and followed to the interface along any field there.", "check_against_measurements": {"summary": "The valence offsets were compared with published measurements on 103 pairs, whatever face was measured, and the conduction offsets on 40, many of them derived from measured gaps. They were 0.91 and 0.93 eV off (root mean square). Half of the valence offsets were within 0.38 eV, but 19 missed by over 1 eV, and the worst by 3.9 eV. Sorted afterwards, those with a face that is said to be made neutral by a partly filled plane, or with a warning of a field, did no better than predicting no change, and those with a gap of over 6 eV were about 1.2 eV off. The work and the dipole are unchecked. About a fifth of the library was added after this comparison: most of its magnets, ordered alloys and semimetals, every crystal of over 24 atoms, and those with Pr, Nd or a noble gas.", "properties": {"valence offset": {"bar": "missed, with a mean error in a change of 0.92 eV, against a bar of 0.35 and 1.76 for predicting no change", "least_change_taken_as_resolved": "0.95 eV"}, "conduction offset": {"bar": "missed, with a mean error in a change of 0.70 eV, against a bar of 0.35 and 1.42 for predicting no change", "least_change_taken_as_resolved": "0.95 eV"}}}, "warnings": ["Nothing tests whether the two crystals would react, or whether this interface could be grown. Other faces, endings or oxygen contents can give very different values."], "caution": "Some of these results are doubtful; see the notes after them.", "substrate": {"formula": "BaSnO3", "space_group": "Pm-3m", "lattice_lengths_A": [4.123, 4.123, 4.123], "face": "(110)", "cells_in_the_ending": 1, "outer_planes_before_relaxing": "O, BaSnO at 1.5 Å, O₂ at 2.9 Å", "hse06_gap_eV": 2.58, "spin_orbit_coupling_included": true, "bare_ionisation_energy_eV": 7.59, "bare_electron_affinity_eV": 5.0}, "film": {"formula": "HfO2", "space_group": "Pca2_1", "lattice_lengths_A": [5.223, 5.015, 5.037], "face": "(110)", "cells_in_the_ending": 1, "outer_planes_before_relaxing": "O, Hf₂O at 0.6 Å, O₂ at 0.9 Å, HfO₃ at 2.4 Å", "hse06_gap_eV": 6.04, "spin_orbit_coupling_included": true, "bare_ionisation_energy_eV": 7.23, "bare_electron_affinity_eV": 1.19}, "fit": "2 cells of HfO₂(110) on 3 of BaSnO₃(110), with [1-10] along [1-11], in 72.1 Å² and 225 atoms; the film is strained by +0.3% and −1.4% in the plane and +0.6% along its normal", "values": {"valence_offset_eV": -0.13, "conduction_offset_eV": 3.33, "work_of_separation_J_per_m2": 2.25, "shortest_distance_across_A": 1.98, "interface_dipole_eV": -0.49, "alignment": "between types I and II, as the two valence edges are nearly level"}, "standard_errors": {}, "definitions": {"valence_offset_eV": "The film's valence edge less the substrate's.", "conduction_offset_eV": "The film's conduction edge less the substrate's.", "work_of_separation_J_per_m2": "The energy to part the interface into two relaxed slabs, with the film still strained.", "shortest_distance_across_A": "The shortest distance between an atom of the substrate and one of the film.", "interface_dipole_eV": "How far joining raises the film's levels against the substrate's, from where a common vacuum level puts them."}, "search": ["the learned potential PET-MAD, with D3's dispersion, relaxed 64 placings of 2 pairs of endings, and has a work of separation of 2.32 J/m² for this one", "BaSnO₃ ends, before relaxing and in one cell of its face, in O, BaSnO at 1.5 Å, O₂ at 2.9 Å", "HfO₂ ends, before relaxing and in one cell of its face, in O, Hf₂O at 0.6 Å, O₂ at 0.9 Å, HfO₃ at 2.4 Å"], "other_endings": ["in the same DFT with HfO₂ ending in HfO₃, Hf at 0.4 Å, O at 0.9 Å, O at 1.3 Å, which ranks 0.41 J/m² behind: valence offset +0.52 eV, conduction offset +3.97 eV, dipole +0.06 eV and work of separation 1.79 J/m²"], "bonding": "shortest distance across 1.98 Å (Hf–O, the film's atom first); contacts within 1.17 times their covalent radii and 0.7 Å of both atoms' shortest: Hf–O 5.5 per nm² at 1.98–2.14 Å, O–Sn 2.8 per nm² at 2.01–2.02 Å, O–Ba 5.5 per nm² at 2.66–3.27 Å", "structure": {"cell_A": [[4.123, 5.831, 0.0], [-8.247, 5.831, 0.0], [0.0, 0.0, 51.84]], "symbols": "O Ba Sn O O O Ba Sn O O O Ba Sn O O O Ba Sn O O O Ba Sn O O O Ba Sn O O O Ba Sn O O O Ba Sn O O O Ba Sn O O O Ba Sn O O O Ba Sn O O O Ba Sn O O O Ba Sn O O O Ba Sn O O O Ba Sn O O O Ba Sn O O O Ba Sn O O O Ba Sn O O O Ba Sn O O O Ba Sn O O O Ba Sn O O O Hf Hf O O O O O O Hf Hf O O Hf Hf O O O O O O Hf Hf O O Hf Hf O O O O O O Hf Hf O O Hf Hf O O O O O O Hf Hf O O Hf Hf O O O O O O Hf Hf O O Hf Hf O O O O O O Hf Hf O O Hf Hf O O O O O O Hf Hf O O Hf Hf O O O O O O Hf Hf O O Hf Hf O O O O O O Hf Hf O O Hf Hf O O O O O O Hf Hf O", "substrate_atoms": 105, "positions_from_the_learned_potential_A": [[-6.18, 4.47, 6.52], [-4.12, 5.68, 7.53], [-2.06, 8.81, 7.77], [-4.12, 8.45, 7.68], [-2.06, 7.14, 8.97], [-2.07, 10.06, 9.34], [-4.13, 8.72, 10.65], [-2.06, 5.83, 10.61], [-4.12, 5.85, 10.6], [-2.06, 10.2, 12.08], [-2.06, 7.29, 12.08], [-4.12, 5.83, 13.53], [-2.06, 8.75, 13.53], [-4.12, 8.75, 13.53], [-2.06, 7.29, 14.99], [-2.06, 10.2, 14.99], [-4.12, 8.75, 16.45], [-2.06, 5.83, 16.45], [-4.12, 5.83, 16.45], [-2.06, 10.2, 17.91], [-2.06, 7.29, 17.91], [-4.12, 5.83, 19.36], [-2.06, 8.75, 19.36], [-4.12, 8.75, 19.36], [-2.06, 7.29, 20.82], [-2.06, 10.2, 20.82], [-4.14, 8.73, 22.19], [-2.07, 5.82, 22.33], [-4.12, 5.85, 22.31], [-6.06, 4.4, 23.84], [-1.89, 7.2, 23.88], [-4.16, 5.78, 25.29], [-2.27, 8.82, 25.28], [-4.11, 8.36, 24.84], [-2.79, 10.13, 26.77], [2.06, 4.47, 6.52], [-4.12, 11.52, 7.53], [2.06, 2.97, 7.77], [0.0, 2.62, 7.68], [-6.18, 7.14, 8.97], [2.06, 4.23, 9.34], [-0.0, 2.89, 10.65], [-6.19, 5.83, 10.61], [-0.0, 0.02, 10.6], [2.06, 4.37, 12.08], [-6.18, 7.29, 12.08], [0.0, 0.0, 13.53], [-6.18, 8.75, 13.53], [-0.0, 2.92, 13.53], [-6.18, 7.29, 14.99], [2.06, 4.37, 14.99], [-0.0, 2.92, 16.45], [-6.18, 5.83, 16.45], [0.0, 0.0, 16.45], [2.06, 4.37, 17.91], [-6.18, 7.29, 17.91], [0.0, 0.0, 19.36], [2.06, 2.92, 19.36], [-0.0, 2.92, 19.36], [-6.18, 7.29, 20.82], [2.06, 4.37, 20.82], [0.0, 2.94, 22.23], [-6.17, 5.84, 22.26], [-4.12, 11.65, 22.28], [2.06, 4.35, 23.62], [-6.25, 7.35, 23.61], [0.12, 0.24, 25.05], [-6.08, 8.79, 25.1], [0.07, 2.99, 25.14], [2.7, 4.54, 26.26], [-2.06, 4.47, 6.52], [0.0, 5.68, 7.53], [-2.06, 2.97, 7.77], [0.0, 8.45, 7.68], [2.06, 7.14, 8.97], [-2.07, 4.23, 9.34], [-0.0, 8.72, 10.65], [2.06, 5.83, 10.61], [-0.0, 5.85, 10.6], [-2.06, 4.37, 12.08], [2.06, 7.29, 12.08], [-0.0, 5.83, 13.53], [-2.06, 2.92, 13.53], [0.0, 8.75, 13.53], [-2.06, 1.46, 14.99], [-2.06, 4.37, 14.99], [-0.0, 8.75, 16.45], [2.06, 5.83, 16.45], [-0.0, 5.83, 16.45], [-2.06, 4.37, 17.91], [-2.06, 1.46, 17.91], [-0.0, 5.83, 19.36], [-2.06, 2.92, 19.36], [-0.0, 8.75, 19.36], [-2.06, 1.46, 20.82], [-2.06, 4.37, 20.82], [-0.02, 8.72, 22.26], [2.06, 5.83, 22.26], [-0.01, 5.79, 22.3], [-2.25, 4.23, 23.73], [1.98, 7.27, 23.86], [0.16, 5.72, 25.23], [-1.95, 2.91, 25.3], [-0.52, 8.33, 26.03], [-2.06, 4.58, 26.4], [-3.31, 6.45, 45.32], [-4.75, 5.2, 44.53], [-2.49, 8.01, 44.37], [-2.59, 10.08, 44.44], [-5.76, 6.86, 44.25], [-0.56, 8.68, 44.42], [-3.83, 8.44, 42.9], [-3.84, 5.13, 42.82], [-1.78, 6.92, 42.78], [-3.83, 10.61, 42.8], [-5.85, 7.72, 42.48], [-6.41, 5.77, 41.95], [-1.05, 8.98, 41.59], [-2.72, 7.84, 41.0], [-4.73, 4.97, 40.87], [-4.71, 7.17, 40.75], [-3.62, 9.7, 40.7], [-2.72, 5.61, 40.65], [-5.94, 5.42, 39.23], [-1.84, 7.82, 39.19], [-3.95, 3.88, 39.12], [-6.01, 7.53, 38.98], [-3.87, 10.54, 38.85], [-4.39, 8.56, 38.34], [-3.18, 5.91, 37.89], [-4.87, 4.76, 37.38], [-2.74, 7.77, 37.25], [-2.73, 9.97, 37.11], [-5.76, 6.66, 37.04], [-0.73, 8.41, 37.01], [-3.96, 8.22, 35.59], [-3.98, 4.79, 35.55], [-1.98, 6.67, 35.48], [-4.03, 10.33, 35.34], [-6.02, 7.51, 35.21], [-6.54, 5.53, 34.7], [-1.2, 8.71, 34.25], [-2.89, 7.56, 33.74], [-4.89, 4.74, 33.61], [-4.88, 6.93, 33.47], [-3.78, 9.46, 33.4], [-2.88, 5.38, 33.37], [-6.11, 5.17, 31.96], [-2.04, 7.57, 31.93], [-4.07, 3.72, 31.79], [-6.16, 7.24, 31.72], [-4.11, 10.27, 31.56], [-4.54, 8.29, 31.13], [-3.06, 5.59, 30.24], [-5.01, 4.46, 30.07], [-3.01, 7.68, 29.82], [-2.91, 9.83, 29.85], [-5.62, 6.35, 29.76], [-0.98, 8.17, 29.82], [-4.34, 8.25, 28.35], [-3.94, 3.99, 28.36], [-2.16, 6.94, 28.0], [-4.46, 10.23, 27.96], [-6.35, 7.58, 28.32], [-6.12, 7.23, 26.4], [0.81, 3.54, 45.32], [-0.62, 2.29, 44.53], [1.64, 5.1, 44.37], [1.54, 7.17, 44.44], [-1.63, 3.94, 44.25], [3.56, 5.77, 44.42], [0.3, 5.52, 42.9], [0.28, 2.21, 42.82], [2.35, 4.01, 42.78], [0.3, 7.69, 42.8], [-1.73, 4.81, 42.48], [-2.29, 2.85, 41.95], [3.08, 6.06, 41.59], [1.41, 4.92, 41.0], [-0.61, 2.06, 40.87], [-0.59, 4.25, 40.75], [0.5, 6.78, 40.7], [1.41, 2.7, 40.65], [-1.82, 2.5, 39.23], [2.28, 4.91, 39.19], [0.17, 0.96, 39.12], [-1.88, 4.61, 38.98], [0.25, 7.62, 38.85], [-0.27, 5.65, 38.34], [0.94, 2.99, 37.89], [-0.74, 1.84, 37.38], [1.38, 4.86, 37.25], [1.39, 7.05, 37.11], [-1.64, 3.74, 37.04], [3.39, 5.5, 37.01], [0.16, 5.3, 35.59], [0.14, 1.87, 35.55], [2.15, 3.76, 35.48], [0.09, 7.41, 35.34], [-1.89, 4.59, 35.21], [-2.42, 2.61, 34.7], [2.92, 5.79, 34.25], [1.23, 4.64, 33.74], [-0.76, 1.82, 33.61], [-0.76, 4.02, 33.47], [0.34, 6.54, 33.4], [1.25, 2.46, 33.37], [-1.95, 2.31, 31.93], [2.03, 4.6, 31.92], [-0.01, 0.71, 31.81], [-2.01, 4.37, 31.71], [0.05, 7.42, 31.58], [-0.44, 5.47, 31.12], [0.96, 2.55, 30.37], [-0.89, 1.49, 30.03], [1.01, 4.68, 29.86], [1.23, 7.0, 29.84], [-1.32, 3.53, 29.67], [3.03, 5.14, 29.8], [-0.06, 5.57, 28.24], [0.06, 0.84, 28.3], [1.67, 3.68, 28.24], [-0.04, 7.68, 27.99], [-2.04, 4.93, 28.34], [-2.41, 1.74, 26.88]], "relaxed_positions_A": [[-6.18, 4.47, 6.52], [-4.12, 5.68, 7.53], [-2.06, 8.81, 7.77], [-4.12, 8.45, 7.68], [-2.06, 7.14, 8.97], [-2.07, 10.06, 9.34], [-4.13, 8.72, 10.65], [-2.06, 5.83, 10.61], [-4.12, 5.85, 10.6], [-2.06, 10.2, 12.08], [-2.06, 7.29, 12.08], [-4.12, 5.83, 13.53], [-2.06, 8.75, 13.53], [-4.12, 8.75, 13.53], [-2.06, 7.29, 14.99], [-2.06, 10.2, 14.99], [-4.12, 8.75, 16.45], [-2.06, 5.83, 16.45], [-4.12, 5.83, 16.45], [-2.06, 10.2, 17.91], [-2.06, 7.29, 17.91], [-4.12, 5.83, 19.36], [-2.06, 8.75, 19.36], [-4.12, 8.75, 19.36], [-2.06, 7.29, 20.82], [-2.06, 10.2, 20.82], [-4.14, 8.72, 22.21], [-2.07, 5.82, 22.34], [-4.12, 5.85, 22.29], [-6.07, 4.39, 23.83], [-1.9, 7.21, 23.86], [-4.18, 5.77, 25.32], [-2.27, 8.82, 25.28], [-4.11, 8.34, 24.84], [-2.78, 10.15, 26.75], [2.06, 4.47, 6.52], [-4.12, 11.52, 7.53], [2.06, 2.97, 7.77], [0.0, 2.62, 7.68], [-6.18, 7.14, 8.97], [2.06, 4.23, 9.34], [-0.0, 2.89, 10.65], [-6.19, 5.83, 10.61], [-0.0, 0.02, 10.6], [2.06, 4.37, 12.08], [-6.18, 7.29, 12.08], [0.0, 0.0, 13.53], [-6.18, 8.75, 13.53], [0.0, 2.92, 13.53], [-6.18, 7.29, 14.99], [2.06, 4.37, 14.99], [0.0, 2.92, 16.45], [-6.18, 5.83, 16.45], [0.0, 0.0, 16.45], [2.06, 4.37, 17.91], [-6.18, 7.29, 17.91], [0.0, 0.0, 19.36], [2.06, 2.92, 19.36], [0.0, 2.92, 19.36], [-6.18, 7.29, 20.82], [2.06, 4.37, 20.82], [0.01, 2.94, 22.25], [-6.17, 5.83, 22.27], [-4.12, 11.65, 22.27], [2.06, 4.34, 23.62], [-6.24, 7.35, 23.6], [0.12, 0.25, 25.06], [-6.08, 8.79, 25.11], [0.07, 2.99, 25.12], [2.71, 4.55, 26.24], [-2.06, 4.47, 6.52], [0.0, 5.68, 7.53], [-2.06, 2.97, 7.77], [0.0, 8.45, 7.68], [2.06, 7.14, 8.97], [-2.07, 4.23, 9.34], [-0.0, 8.72, 10.65], [2.06, 5.83, 10.61], [-0.0, 5.85, 10.6], [-2.06, 4.37, 12.08], [2.06, 7.29, 12.08], [0.0, 5.83, 13.53], [-2.06, 2.92, 13.53], [0.0, 8.75, 13.53], [-2.06, 1.46, 14.99], [-2.06, 4.37, 14.99], [0.0, 8.75, 16.45], [2.06, 5.83, 16.45], [0.0, 5.83, 16.45], [-2.06, 4.37, 17.91], [-2.06, 1.46, 17.91], [0.0, 5.83, 19.36], [-2.06, 2.92, 19.36], [0.0, 8.75, 19.36], [-2.06, 1.46, 20.82], [-2.06, 4.37, 20.82], [-0.02, 8.71, 22.27], [2.06, 5.84, 22.27], [-0.01, 5.79, 22.28], [-2.25, 4.23, 23.72], [1.98, 7.27, 23.84], [0.17, 5.72, 25.25], [-1.95, 2.92, 25.29], [-0.51, 8.35, 26.0], [-2.05, 4.59, 26.38], [-3.31, 6.46, 45.29], [-4.75, 5.21, 44.51], [-2.49, 8.02, 44.35], [-2.59, 10.09, 44.42], [-5.76, 6.86, 44.23], [-0.56, 8.69, 44.39], [-3.83, 8.45, 42.88], [-3.84, 5.13, 42.8], [-1.78, 6.93, 42.75], [-3.83, 10.62, 42.77], [-5.85, 7.73, 42.46], [-6.41, 5.78, 41.92], [-1.05, 8.98, 41.57], [-2.72, 7.85, 40.98], [-4.74, 4.98, 40.84], [-4.71, 7.18, 40.73], [-3.62, 9.71, 40.67], [-2.72, 5.62, 40.63], [-5.94, 5.43, 39.2], [-1.84, 7.83, 39.17], [-3.95, 3.88, 39.1], [-6.01, 7.54, 38.96], [-3.87, 10.55, 38.83], [-4.39, 8.57, 38.32], [-3.18, 5.92, 37.87], [-4.87, 4.77, 37.36], [-2.74, 7.78, 37.23], [-2.74, 9.97, 37.09], [-5.76, 6.67, 37.02], [-0.73, 8.42, 36.98], [-3.96, 8.23, 35.56], [-3.98, 4.8, 35.53], [-1.98, 6.68, 35.46], [-4.03, 10.33, 35.32], [-6.02, 7.51, 35.19], [-6.54, 5.54, 34.68], [-1.21, 8.71, 34.23], [-2.89, 7.56, 33.72], [-4.89, 4.75, 33.59], [-4.88, 6.94, 33.45], [-3.79, 9.46, 33.38], [-2.88, 5.38, 33.34], [-6.11, 5.18, 31.94], [-2.05, 7.6, 31.9], [-4.06, 3.73, 31.77], [-6.16, 7.25, 31.7], [-4.11, 10.28, 31.55], [-4.56, 8.31, 31.1], [-3.06, 5.6, 30.22], [-5.01, 4.47, 30.05], [-3.02, 7.69, 29.81], [-2.91, 9.85, 29.82], [-5.62, 6.36, 29.74], [-0.99, 8.17, 29.8], [-4.36, 8.27, 28.34], [-3.94, 4.0, 28.34], [-2.17, 6.96, 27.96], [-4.46, 10.24, 27.96], [-6.36, 7.6, 28.32], [-6.13, 7.23, 26.39], [0.81, 3.54, 45.29], [-0.62, 2.3, 44.51], [1.63, 5.11, 44.35], [1.54, 7.18, 44.42], [-1.63, 3.95, 44.23], [3.56, 5.78, 44.39], [0.3, 5.53, 42.88], [0.28, 2.22, 42.8], [2.34, 4.01, 42.75], [0.3, 7.7, 42.77], [-1.73, 4.82, 42.46], [-2.29, 2.86, 41.92], [3.08, 6.07, 41.57], [1.41, 4.93, 40.98], [-0.61, 2.07, 40.84], [-0.59, 4.26, 40.73], [0.5, 6.79, 40.67], [1.41, 2.71, 40.63], [-1.82, 2.51, 39.2], [2.28, 4.92, 39.17], [0.17, 0.97, 39.1], [-1.88, 4.62, 38.96], [0.25, 7.63, 38.83], [-0.27, 5.65, 38.32], [0.94, 3.0, 37.87], [-0.75, 1.85, 37.36], [1.38, 4.87, 37.23], [1.39, 7.06, 37.09], [-1.64, 3.75, 37.02], [3.39, 5.5, 36.98], [0.16, 5.31, 35.56], [0.14, 1.88, 35.53], [2.15, 3.77, 35.46], [0.09, 7.42, 35.32], [-1.89, 4.6, 35.19], [-2.42, 2.62, 34.68], [2.92, 5.8, 34.23], [1.23, 4.65, 33.72], [-0.77, 1.83, 33.59], [-0.76, 4.03, 33.45], [0.34, 6.55, 33.38], [1.25, 2.47, 33.34], [-1.95, 2.32, 31.9], [2.02, 4.62, 31.89], [-0.01, 0.72, 31.78], [-2.01, 4.38, 31.7], [0.04, 7.42, 31.56], [-0.46, 5.49, 31.09], [0.96, 2.56, 30.34], [-0.89, 1.5, 30.01], [1.01, 4.68, 29.85], [1.22, 7.02, 29.81], [-1.32, 3.54, 29.65], [3.03, 5.16, 29.78], [-0.07, 5.59, 28.22], [0.06, 0.84, 28.28], [1.67, 3.7, 28.22], [-0.05, 7.69, 27.99], [-2.04, 4.95, 28.33], [-2.41, 1.73, 26.85]], "largest_force_eV_per_A": 0.04}, "notes_on_the_results": {"known_limit": "An outer plane is only partly filled on BaSnO₃(110) (which keeps O of a plane of O₂). Such a face's bare levels may be far from a real surface's, and so may the line-up where the crystals hardly bond. The comparison with measurements didn't count these among its partly filled polar planes. The crystals have begun to react or mix, which the values include, where atoms have lost at least half of their shortest bonds to their own crystal and are bonded to the other: 1 O of BaSnO₃ (from Sn to Hf) and 2 O of HfO₂ (from Hf to Sn). Where a line on other endings gives only their values, their warnings weren't printed. Such an ending may have a field, charge in its bands, next to no gap or rearranged atoms, as about half of those in a test of junctions did.", "warnings": ["The interface has rearranged, moving an atom of O in HfO₂ by 2.3 Å. The work includes that, and another search could end elsewhere."]}, "run_times": ["structure search with the learned potential PET-MAD and D3 (225 atoms): 801 s on 16 vCPUs (Intel Xeon).", "r²SCAN+rVV10 potentials and edges of a bulk crystal in our DFT code, 2 runs (5 to 12 atoms): 8 to 10 s each on 16 vCPUs (AMD EPYC, Intel Xeon).", "HSE06 band edges of a bulk crystal in our DFT code, 2 runs (5 to 12 atoms): 6 to 11 s each on 16 vCPUs (AMD EPYC).", "r²SCAN+rVV10 relaxation of a slab in our DFT code, 5 runs (105 to 225 atoms): 80 to 1,970 s each on 16 vCPUs (AMD EPYC).", "r²SCAN+rVV10 single point of a slab in our DFT code, 5 runs (105 to 225 atoms): 92 to 426 s each on 16 vCPUs (AMD EPYC, Intel Xeon)."]}